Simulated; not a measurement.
{"formula": "GdTc3O12", "space_group": "R3c", "property": "magnetic ground state among collinear orders", "method": {"name": "r²SCAN", "program": "dft", "known_error": "On compounds whose moments are Gd's in our tests, it told rightly whether a magnet has a net moment or is an antiferromagnet in 74 of 88, and gave a net moment to 14 of the 68 antiferromagnets. Its competing phases and elements may have used any of our builds. Put on one zero, their energies agreed within 0.13 meV per atom in nine of ten, but about one magnetic run in fifty ended in another state."}, "notes": ["The moments are spins alone, and a site's is that within a sphere whose radius is about 0.4 of its atom's shortest bond.", "The gap in r²SCAN is typically 20 to 30% too narrow, by our tests."], "caution": "Some of these results are doubtful; see the notes after them.", "structure": {"cell": {"a": 10.598, "c": 21.34}, "sites": [["Gd", "6a", 0, 0, 0], ["Tc", "18b", 0.0419, 0.2663, 0.1402], ["O", "18b", 0.0067, 0.1665, 0.071], ["O", "18b", 0.1215, 0.2071, 0.1914], ["O", "18b", 0.0886, 0.3094, 0.8387], ["O", "18b", 0.1607, 0.4516, 0.1251]], "relaxed_in": "r²SCAN", "starting_structure": "a guess, made by putting other elements into another crystal's structure, and relaxing or resizing it with learned potentials"}, "values": {"magnetic_order": "ferromagnetic", "kind_of_order_is_decided_in_this_method": false, "net_moment_μB_per_formula_unit": 7.0, "magnetisation_T": 0.24, "site_moments_μB": {"Gd": 6.85}, "list_of_orders": [{"order": "spins opposed in all of the Gd–Gd pairs at 7.08 Å", "energy_meV_per_magnetic_atom": -0.1}, {"order": "spins opposed in 2/3 of the Gd–Gd pairs at 7.08 Å", "energy_meV_per_magnetic_atom": 0.0}, {"order": "spins opposed in half of the Gd–Gd pairs at 7.08 Å", "energy_meV_per_magnetic_atom": 0.0}, {"order": "spins opposed in 1/3 of the Gd–Gd pairs at 7.08 Å", "energy_meV_per_magnetic_atom": 0.0}, {"order": "parallel spins", "energy_meV_per_magnetic_atom": 0}]}, "ground_state": {"method": "r²SCAN", "program": "dft", "energy_above_hull_meV_per_atom": 0}, "notes_on_the_results": {"notes": ["By their coarse meshes of k-points, the list's energies can be several meV off.", "The crystal's relaxation moved far from the starting structure.", "The magnetic order is undecided, since the lowest states are too close to rank with confidence. One of them has opposed spins and no net moment, and the values are for another. The spins lie 7.1 Å or more apart and hardly couple, so they would be paramagnetic at all but the lowest temperatures.", "No state is clearly lower than this one, of those found from eight collinear starts. The list's distances and energies, per Gd, are from rougher runs with fewer k-points, on the structure relaxed from parallel spins. With the full k-points, and relaxed only where that promised a gain, the best other state lies 0.1 meV per Gd lower. That is so slight that parallel spins are shown by convention."]}}